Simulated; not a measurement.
{"series": "Ordered monolayers: R = phenyl; bare ZrN(100); 4.77 molecules per nm²", "what_changes": "the head", "about": "These values are gathered from the members' own records, and the series may have further members that aren't given here. A pair of members is compared in the methods that have both. The methods disagree on it if two put it in opposite orders, each by more than any stated margin, and it's otherwise too close to tell if one is within that margin. Signs are counted likewise. A percentage is null where the mean size is within the margin. Agreement between methods doesn't show that they're right.", "quantities": [{"quantity": "the energy of the equation, per molecule, in eV", "methods_and_checks": ["Plane-wave PAW DFT in VASP 6.6.1, at 0 K with no vibrations. rev-vdW-DF2 relaxed the structures, and r²SCAN+rVV10, optB88-vdW and BEEF-vdW are single points on those. This slab is thin: with four more planes, one layer's change of work function went from 0.13 to 0.28 eV, and the energy moved by at most 0.05 eV (4%). These calculations missed our marks against measured monolayers, as their changes of work function are off by 69 to 87%, mostly too negative, and their energies are unchecked. A second, harder search of 55 random layers found a packing over 0.1 eV lower for 3 of them, by up to 0.3 eV (16%). It moved their changes of work function, which depend strongly on the packing, by about 0.14 eV (12%) on average, and by up to 1.6 eV."], "members": [{"member": "R–COOH → RCOO* + ½ H₂", "rev-vdW-DF2": -3.32, "r²SCAN+rVV10": -3.61, "optB88-vdW": -3.67, "BEEF-vdW": -3.08}, {"member": "R–NH₂ → RNH₂*", "rev-vdW-DF2": -1.05, "r²SCAN+rVV10": -1.18, "optB88-vdW": -1.25, "BEEF-vdW": -0.63}, {"member": "R–PO(OH)₂ → RPO₃H* + ½ H₂", "rev-vdW-DF2": -4.13, "r²SCAN+rVV10": -4.52, "optB88-vdW": -4.51, "BEEF-vdW": -3.53}, {"member": "R–SH → RS* + ½ H₂", "rev-vdW-DF2": -2.03, "r²SCAN+rVV10": -2.25, "optB88-vdW": -2.27, "BEEF-vdW": -1.62}], "agreement": {"margin": 0.1, "all methods": {"on_each_member's_sign": {"agree": 4, "disagree": 0}, "on_each_pair's_order": {"agree": 6, "disagree": 0}}, "r²SCAN+rVV10 against rev-vdW-DF2": {"on_each_member's_sign": {"agree": 4, "disagree": 0}, "on_each_pair's_order": {"agree": 6, "disagree": 0}, "mean_difference": -0.257, "mean_absolute_difference_as_percent_of_the_mean_size": 9.8, "mean_absolute_difference_in_changes_between_members_as_percent_of_their_mean_size": 8.1}, "optB88-vdW against rev-vdW-DF2": {"on_each_member's_sign": {"agree": 4, "disagree": 0}, "on_each_pair's_order": {"agree": 6, "disagree": 0}, "mean_difference": -0.293, "mean_absolute_difference_as_percent_of_the_mean_size": 11.1, "mean_absolute_difference_in_changes_between_members_as_percent_of_their_mean_size": 6.2}, "BEEF-vdW against rev-vdW-DF2": {"on_each_member's_sign": {"agree": 4, "disagree": 0}, "on_each_pair's_order": {"agree": 6, "disagree": 0}, "mean_difference": 0.417, "mean_absolute_difference_as_percent_of_the_mean_size": 15.9, "mean_absolute_difference_in_changes_between_members_as_percent_of_their_mean_size": 10.4}}}, {"quantity": "the change of work function, in eV", "methods_and_checks": ["Plane-wave PAW DFT in VASP 6.6.1, at 0 K with no vibrations. rev-vdW-DF2 relaxed the structures, and r²SCAN+rVV10, optB88-vdW and BEEF-vdW are single points on those. This slab is thin: with four more planes, one layer's change of work function went from 0.13 to 0.28 eV, and the energy moved by at most 0.05 eV (4%). These calculations missed our marks against measured monolayers, as their changes of work function are off by 69 to 87%, mostly too negative, and their energies are unchecked. A second, harder search of 55 random layers found a packing over 0.1 eV lower for 3 of them, by up to 0.3 eV (16%). It moved their changes of work function, which depend strongly on the packing, by about 0.14 eV (12%) on average, and by up to 1.6 eV."], "members": [{"member": "R–COOH → RCOO* + ½ H₂", "rev-vdW-DF2": -0.25, "r²SCAN+rVV10": -0.13, "optB88-vdW": -0.2, "BEEF-vdW": -0.15}, {"member": "R–NH₂ → RNH₂*", "rev-vdW-DF2": -0.85, "r²SCAN+rVV10": -0.73, "optB88-vdW": -0.79, "BEEF-vdW": -0.81}, {"member": "R–PO(OH)₂ → RPO₃H* + ½ H₂", "rev-vdW-DF2": -0.02, "r²SCAN+rVV10": 0.09, "optB88-vdW": 0.02, "BEEF-vdW": 0.09}, {"member": "R–SH → RS* + ½ H₂", "rev-vdW-DF2": 0.88, "r²SCAN+rVV10": 1.04, "optB88-vdW": 0.94, "BEEF-vdW": 1.0}], "agreement": {"margin": 0.3, "all methods": {"on_each_member's_sign": {"agree": 2, "disagree": 0, "too_close_to_tell": 2}, "on_each_pair's_order": {"agree": 5, "disagree": 0, "too_close_to_tell": 1}}, "r²SCAN+rVV10 against rev-vdW-DF2": {"on_each_member's_sign": {"agree": 2, "disagree": 0, "too_close_to_tell": 2}, "on_each_pair's_order": {"agree": 5, "disagree": 0, "too_close_to_tell": 1}, "mean_difference": 0.128, "mean_absolute_difference_as_percent_of_the_mean_size": 25.5, "mean_absolute_difference_in_changes_between_members_as_percent_of_their_mean_size": 2.8}, "optB88-vdW against rev-vdW-DF2": {"on_each_member's_sign": {"agree": 2, "disagree": 0, "too_close_to_tell": 2}, "on_each_pair's_order": {"agree": 5, "disagree": 0, "too_close_to_tell": 1}, "mean_difference": 0.0525, "mean_absolute_difference_as_percent_of_the_mean_size": 10.5, "mean_absolute_difference_in_changes_between_members_as_percent_of_their_mean_size": 1.3}, "BEEF-vdW against rev-vdW-DF2": {"on_each_member's_sign": {"agree": 2, "disagree": 0, "too_close_to_tell": 2}, "on_each_pair's_order": {"agree": 5, "disagree": 0, "too_close_to_tell": 1}, "mean_difference": 0.0925, "mean_absolute_difference_as_percent_of_the_mean_size": 18.5, "mean_absolute_difference_in_changes_between_members_as_percent_of_their_mean_size": 4.6}}}]}